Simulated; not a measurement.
{"property": "local vibrational modes of a defect", "host": "diamond", "formula": "C", "defect": "Ge on a site of C paired with O on a site of C", "symbol": "Ge_C–O_C", "charge": "0", "space_group_of_the_host": "Fd-3m", "series": ["Local modes of O on a site of C paired with another defect, in diamond", "Local modes of Ge_C–O_C in diamond, by charge", "Local modes of Ge_C–O_C(0) across hosts"], "method": "Every value is calculated by DFT, and not measured, in the plane-wave PAW program VASP 6.6.1, and is in the meta-GGA r²SCAN unless it's under another method's name. The cell has 96 sites, on the lattice of r²SCAN in our DFT code, with one mean-value k-point, a cutoff of 500 eV and the PAW files C_GW_new, Ge_d and O_GW_new. Each run began with a rough one in PBEsol. The form and spin that it starts from were the lowest at this charge in HSE06, in a search of many sites, shapes and spins in our DFT code, on an earlier build, in which this charge is stable for some Fermi levels. That leaves out states whose carrier spreads into the host's bands. Such a search misses a lower form in about 4% of cases. r²SCAN relaxed that start, and moved the light atom (O#1) by ±0.02 Å along three axes. The other force constants began as the perfect supercell's in r²SCAN, with guessed springs for new bonds. Those that a local mode needs were then calculated, by further moves along it, until at least 95% of it lay along calculated moves. That analysis is by our own code. To compare methods, the screened hybrid HSE06 and the GGAs PBEsol and RPBE were each set to relax the defect in that cell, and to move one light atom there along its stiffest axis. All keep that one lattice. Each method's own would change its values. There is no dispersion term, spin–orbit coupling, temperature or zero-point expansion of the lattice.", "lab_check": "For modes of heavier atoms, r²SCAN passed a check against 45 measured lines in semiconductors, with none in an oxide. It found no mode for one. Its harmonic values of the rest were 2.0% off on average and 9% at worst, and its changes between defects in one host were 8% off, with the right sign in 269 of the 270 that were over 3%. HSE06 was about 2% off, and PBEsol and RPBE 3 to 4% too low. Over both H and heavier atoms, 45 isotope shifts were 4.6% off. Most of the measured lines were read in abstracts, reviews and tables, and no mode in a gap of the host's bands was among them.", "known_error": "In 95 defects in oxides, nitrides and other crystals with wide gaps, a cell of about twice this size changed local modes by 0.5% on average and 2.6% at most, but for one that relaxed otherwise. A 2×2×2 k-mesh changed those of about 120 defects by 0.2% on average and 3% at most. Harder PAW files at 950 eV changed 115 defects' modes by 0.5% on average and 7% at most. Moving every atom changed three defects' by at most 0.2%. A mode near a band's edge can count as local in one cell and not in another, and one can be missed if it's weakly localised, above all in a gap, or if it lies mostly on a displaced neighbour. Under 1,000 cm⁻¹ HSE06's values, which come from its forces, are now and then rough. ", "definitions": "A local mode here lies outside the perfect crystal's phonon bands (over 1% above their top, or in a gap and 2.5% clear of them), and has at least 30% of its kinetic energy on the light atoms and their neighbours. The defect's other atoms may have modes of their own, which are given apart, and only where they were calculated and lie over 2% above the bands. The point group is that of the atoms within about 3 Å of the defect, to 0.05 Å. Modes that it makes degenerate are given as one, at their mean, since the cell's shape and its k-points can split them, and can lower the point group too. Wavenumbers are harmonic unless they're called anharmonic, and are for each element's commonest isotope. Whether a mode shows in infrared absorption or Raman scattering isn't calculated. A light atom's force constants and own wavenumbers are with every other atom held, along its three principal axes, and aren't lines of a spectrum. Its quartiles are those of the wavenumbers among which its kinetic energy along that axis is shared once all atoms move. Inside the host's bands these are rough, since they rest mostly on the perfect crystal's force constants, and are no sharp lines. A small v is a vacancy.", "structure_in_r²SCAN": {"shape": "One O lies 0.60 Å from a 4-fold site of C, with 2 C at 1.41 Å and 1 Ge at 1.75 Å. One Ge lies on a 4-fold site of C, with 1 O at 1.75 Å and 4 C at 1.77 to 2.28 Å. Those two atoms are 1.75 Å apart.", "point_group": "Cs", "atoms_Å": {"O#1": "0.000 0.000 0.000", "C#2": "-0.969 0.502 0.887", "C#3": "0.891 0.492 -0.976", "Ge#4": "0.647 -1.495 0.645"}, "largest_force_left_eV/Å": 0.004}, "electrons_in_r²SCAN": {"net_spin_μB": 0, "least_gap_within_one_spin_at_the_k_point_eV": 2.99, "energies_of_other_net_spins_above_it_unrelaxed_eV": {"2 μB": 2.94}}, "top_of_the_host's_phonon_bands_in_r²SCAN": "1349 cm⁻¹, from the force constants of a perfect cell of 216 sites.", "local_modes": "In r²SCAN none was found about O#1, whose motion is shared among the host's own modes, or only weakly localised.", "light_atoms_in_r²SCAN": [{"atom": "O#1", "neighbours_Å": {"C#2": 1.406, "C#3": 1.41, "Ge#4": 1.752}, "principal_axes": [{"axis": "0.29 -0.95 0.11", "force_constant_eV/Å²": 47.7, "own_wavenumber_cm⁻¹": 900, "quartiles_cm⁻¹": [730, 900, 1050]}, {"axis": "0.67 0.12 -0.73", "force_constant_eV/Å²": 44.1, "own_wavenumber_cm⁻¹": 866, "quartiles_cm⁻¹": [500, 860, 1110]}, {"axis": "0.68 0.29 0.67", "force_constant_eV/Å²": 14.5, "own_wavenumber_cm⁻¹": 497, "quartiles_cm⁻¹": [410, 410, 410]}]}], "own_wavenumber_of_O#1_along_its_stiffest_axis": {"by_method_cm⁻¹": {"r²SCAN": 900, "HSE06": 905, "PBEsol": 859, "RPBE": 866}, "methods'_range_as_%_of_their_mean": 5.3}, "bonds_by_method_Å": {"mean from O#1 to C#2 and C#3": {"r²SCAN": 1.408, "HSE06": 1.401, "PBEsol": 1.408, "RPBE": 1.414}}, "host_crystal": {"primitive_cell_Å": ["0.0000 1.7799 -1.7799", "-1.7799 -1.7799 0.0000", "0.0000 1.7799 1.7799"], "supercell_matrices": {"96 sites": [[2, 4, 4], [0, 4, 1], [-2, 0, 3]]}}, "run_times": ["r²SCAN relaxation, force constants and local modes, in VASP, in the small cell (96 atoms): 759 s on 16 vCPUs (AMD EPYC).", "HSE06 relaxation and displacements, in VASP, in the small cell (96 atoms): 749 s on 16 vCPUs (AMD EPYC).", "PBEsol relaxation and displacements, in VASP, in the small cell (96 atoms): 220 s on 16 vCPUs (AMD EPYC).", "RPBE relaxation and displacements, in VASP, in the small cell (96 atoms): 383 s on 16 vCPUs (Intel Xeon).", "r²SCAN single point at another spin, in VASP, in the small cell (96 atoms): 157 s on 16 vCPUs (AMD EPYC)."]}